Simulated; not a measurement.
{"material": "P-4m2 InGaAs₂(100) [zincblende (110)] on Fm-3m MnO(100)", "family": "junctions of semiconductors and insulators", "design": {"substrate": "MnO", "film": "InGaAs2", "fit": 1}, "method": "One abrupt interface between two stoichiometric slabs in vacuum, at 0 K, with the film strained to the substrate. Indices are on the axes of each space group's standard setting. Each crystal was relaxed beforehand in r²SCAN+rVV10 in VASP. The learned potential PET-MAD ranked its faces and endings, and with D3 chose the arrangement, and but for magnetic metals and some other magnets set the film's thinning and inner displacements and each slab's far face, which DFT holds as they are. r²SCAN+rVV10 in our DFT code (PAW, 480 eV, dipole correction) relaxed up to 6 Å on each side of the interface, and the same atoms of each slab alone, for up to three pairs of endings. The values are those of the pair with the highest work of separation less the cost of its two cuts, which is the potential's less what the bare slabs gain in DFT. Band edges are those of the unstrained bulk crystals in HSE06, plus any spin–orbit shift from r²SCAN in VASP, lined up by the atoms' potentials in each slab's middle, and followed to the interface along any field there.", "check_against_measurements": {"summary": "The valence offsets were compared with published measurements on 103 pairs, whatever face was measured, and the conduction offsets on 40, many of them derived from measured gaps. They were 0.91 and 0.93 eV off (root mean square). Half of the valence offsets were within 0.38 eV, but 19 missed by over 1 eV, and the worst by 3.9 eV. Sorted afterwards, those with a face that is said to be made neutral by a partly filled plane, or with a warning of a field, did no better than predicting no change, and those with a gap of over 6 eV were about 1.2 eV off. The work and the dipole are unchecked. About a fifth of the library was added after this comparison: most of its magnets, ordered alloys and semimetals, every crystal of over 24 atoms, and those with Pr, Nd or a noble gas.", "properties": {"valence offset": {"bar": "missed, with a mean error in a change of 0.92 eV, against a bar of 0.35 and 1.76 for predicting no change", "least_change_taken_as_resolved": "0.95 eV"}, "conduction offset": {"bar": "missed, with a mean error in a change of 0.70 eV, against a bar of 0.35 and 1.42 for predicting no change", "least_change_taken_as_resolved": "0.95 eV"}}}, "known_limit": "Our DFT code often warns that a k-mesh, which is shifted off Γ, lacks the crystal's symmetry. For 107 bulk crystals with that warning, the HSE06 gaps were within 0.1 eV of VASP's. Its effect on the slabs is untested.", "warnings": ["HSE06 can miss a magnet's gap by over 1 eV. It makes those of iron(III)'s and chromium(III)'s oxides too wide, and those of manganese(II)'s compounds too narrow.", "Under this face, InGaAs₂'s ordered cell has planes with unlike shares of In and Ga, where a random alloy's are alike. So its bare levels and the values belong to this ordering and ending, and needn't be the alloy's.", "InGaAs₂ is a small ordered cell, which stands for a crystal whose mixed atoms are usually disordered. Its gap and band edges may differ from a random one's by a few tenths of an eV.", "Nothing tests how far the two crystals would react in time, or whether this interface could be grown. Other faces, endings or oxygen contents can give very different values."], "substrate": {"formula": "MnO", "space_group": "Fm-3m", "lattice_lengths_A": [4.399, 4.399, 4.399], "face": "(100)", "cells_in_the_ending": 1, "outer_planes_before_relaxing": "Mn₂O₂, Mn₂O₂ at 2.2 Å", "on_the_relaxed_bare_face": "each element's outermost atom lies at a depth of 0.0 Å for O and 0.0 Å for Mn", "space_group_note": "The group is that without the spins. The cell was relaxed in a magnetic order of lower symmetry.", "hse06_gap_eV": 3.01, "r2scan_rvv10_gap_without_spin_orbit_coupling_eV": 1.68, "spin_orbit_coupling_included": false, "bare_ionisation_energy_eV": 5.03, "bare_electron_affinity_eV": 2.02}, "film": {"formula": "InGaAs2", "space_group": "P-4m2", "lattice_lengths_A": [4.129, 4.129, 5.929], "face": "(100)", "cells_in_the_ending": 1, "outer_planes_before_relaxing": "InAs, GaAs at 2.1 Å", "on_the_relaxed_bare_face": "each element's outermost atom lies at a depth of 0.0 Å for As, 0.6 Å for In and 2.1 Å for Ga", "note": "The lattice lengths are the unstrained crystal's, and the bare levels the strained film's.", "hse06_gap_eV": 0.56, "r2scan_rvv10_gap_without_spin_orbit_coupling_eV": 0.33, "spin_orbit_coupling_included": true, "bare_ionisation_energy_eV": 5.03, "bare_electron_affinity_eV": 4.47}, "fit": "3 cells of InGaAs₂(100) on 4 of MnO(100), with [001] along [01-1], in 77.4 Å² and 216 atoms; the film is strained by +3.9% and +1.4% in the plane and −1.7% along its normal", "values": {"valence_offset_eV": 0.79, "conduction_offset_eV": -1.66, "work_of_separation_J_per_m2": 0.63, "shortest_distance_across_A": 2.24, "interface_dipole_eV": 0.79, "alignment": "straddling (type I), with the lower conduction edge in InGaAs₂ and the higher valence edge in InGaAs₂"}, "standard_errors": {"work_of_separation_J_per_m2": 0.08, "valence_offset_eV": 0.3, "conduction_offset_eV": 0.3, "interface_dipole_eV": 0.19, "shortest_distance_across_A": 0.27}, "definitions": {"valence_offset_eV": "The film's valence edge less the substrate's.", "conduction_offset_eV": "The film's conduction edge less the substrate's.", "work_of_separation_J_per_m2": "The energy to part the interface into two relaxed slabs, with the film still strained.", "shortest_distance_across_A": "The shortest distance between an atom of the substrate and one of the film.", "interface_dipole_eV": "How far joining raises the film's levels against the substrate's, from where a common vacuum level puts them.", "standard_errors": "Rough allowances for tied endings, a field in a slab, charge in r²SCAN's bands or a semimetal's gap on the k-mesh. They aren't statistical, and leave out the method's own error."}, "search": ["the learned potential PET-MAD, with D3's dispersion, relaxed 32 placings of 2 pairs of endings, and has a work of separation of 0.40 J/m² for this one", "MnO ends, before relaxing and in one cell of its face, in Mn₂O₂, Mn₂O₂ at 2.2 Å", "InGaAs₂ ends, before relaxing and in one cell of its face, in InAs, GaAs at 2.1 Å", "InGaAs₂'s indices are on its ordered cell's axes, and its (100) is the (110) face of its parent zincblende", "the potential has no spin, and was given Mg in place of Mn", "in the search, magnetic MnO kept its bulk's structure throughout"], "other_endings": ["in the same DFT with InGaAs₂ ending in GaAs, InAs at 2.1 Å, which ranks 0.16 J/m² behind: valence offset +0.19 eV, conduction offset −2.26 eV, dipole +0.41 eV and work of separation 0.47 J/m², with a bare ionisation energy of 5.25 eV for InGaAs₂ and As–Mn nearest across (its joined cell's furthest atom, of Ga, moved 0.59 Å; less sure, for charge in r²SCAN's own bands)", "another pair of endings ties with the first, in this ranking or in the potential's alone, so its values could have come first"], "bonding": "shortest distance across 2.24 Å (In–O, the film's atom first); contacts within 1.17 times their covalent radii and 0.7 Å of both atoms' shortest: In–O 1.3 per nm² at 2.24 Å, As–Mn 3.9 per nm² at 2.67–2.99 Å", "magnetism": ["bulk MnO is antiferromagnetic, with 4.4 µB on Mn, which came lowest from 3 collinear starts in VASP's r²SCAN before it was relaxed, by 50 meV for each magnetic atom; longer and non-collinear orders weren't tried, and the real crystal's may differ", "in our DFT code's spheres, which differ from VASP's, its magnetic atoms nearest the interface have 4.0 to 4.2 µB on Mn, against 4.1 µB on Mn at the bare face; inside the slab they have 4.2 µB on Mn", "MnO's cells are counted as magnetic ones, and its slab's moments needn't cancel", "with spins started as in the bulk, the joined cell has 0.0 µB, and its parts 0.0"], "moments_of_the_structures_atoms_bohr_magnetons": [4.16, 0.04, -4.16, -0.04, 4.16, -0.01, -4.16, 0.01, 4.16, 0.0, -4.16, -0.0, 4.16, -0.0, -4.16, 0.0, 4.16, 0.0, -4.16, -0.0, 4.16, -0.0, -4.16, -0.0, 4.15, -0.01, -4.14, -0.01, 4.09, -0.0, -4.08, -0.01, 4.12, -0.03, -4.08, 0.04, 4.16, 0.04, -4.16, -0.04, 4.16, -0.01, -4.16, 0.01, 4.16, 0.0, -4.16, -0.0, 4.16, -0.0, -4.16, 0.0, 4.16, 0.0, -4.16, -0.0, 4.16, -0.0, -4.16, -0.0, 4.15, -0.0, -4.14, 0.0, 4.08, -0.0, -4.11, -0.01, 4.12, -0.04, -4.06, 0.05, 4.16, 0.04, -4.16, -0.04, 4.16, -0.01, -4.16, 0.01, 4.16, 0.0, -4.16, -0.0, 4.16, -0.0, -4.16, 0.0, 4.16, -0.0, -4.16, 0.0, 4.15, -0.0, -4.15, 0.0, 4.12, -0.0, -4.14, 0.0, 4.06, 0.01, -4.07, -0.01, 4.16, -0.04, -4.04, 0.04, 4.16, 0.04, -4.16, -0.04, 4.16, -0.01, -4.16, 0.01, 4.16, 0.0, -4.16, -0.0, 4.16, -0.0, -4.16, 0.0, 4.16, 0.0, -4.16, -0.0, 4.16, -0.0, -4.16, 0.0, 4.12, -0.0, -4.15, 0.0, 4.08, 0.0, -4.13, -0.01, 4.15, -0.04, -4.05, 0.05, 0.0, 0.0, 0.0, 0.0, 0.0, 0.0, 0.0, 0.0, 0.0, -0.0, -0.0, 0.0, 0.0, -0.0, 0.0, 0.0, 0.0, 0.0, -0.0, 0.0, 0.01, -0.0, -0.0, -0.0, 0.0, -0.0, 0.0, 0.0, 0.0, -0.0, -0.0, 0.0, 0.0, -0.0, -0.0, 0.0, 0.0, -0.0, -0.0, 0.0, 0.0, -0.0, -0.0, 0.0, 0.0, -0.0, 0.0, -0.0, 0.0, -0.0, 0.0, 0.0, 0.0, -0.0, -0.0, 0.0, 0.0, -0.0, -0.0, 0.0, 0.0, -0.0, -0.0, 0.0, 0.0, -0.0, -0.0, 0.0, 0.01, -0.0, 0.0, -0.0], "structure": {"cell_A": [[0.0, 6.158, 0.0], [-12.565, 0.0, 0.0], [0.0, 0.0, 57.6]], "symbols": "Mn O Mn O Mn O Mn O Mn O Mn O Mn O Mn O Mn O Mn O Mn O Mn O Mn O Mn O Mn O Mn O Mn O Mn O Mn O Mn O Mn O Mn O Mn O Mn O Mn O Mn O Mn O Mn O Mn O Mn O Mn O Mn O Mn O Mn O Mn O Mn O Mn O Mn O Mn O Mn O Mn O Mn O Mn O Mn O Mn O Mn O Mn O Mn O Mn O Mn O Mn O Mn O Mn O Mn O Mn O Mn O Mn O Mn O Mn O Mn O Mn O Mn O Mn O Mn O Mn O Mn O Mn O Mn O Mn O Mn O Mn O Mn O Ga As In As Ga As In As Ga As In As Ga As In As Ga As In As Ga As In As Ga As In As Ga As In As Ga As In As Ga As In As Ga As In As Ga As In As Ga As In As Ga As In As Ga As In As Ga As In As Ga As In As Ga As In As", "substrate_atoms": 144, "positions_from_the_learned_potential_A": [[-9.42, 5.66, 7.24], [-7.85, 1.04, 7.24], [-9.42, 2.58, 7.24], [-7.85, 4.12, 7.24], [-7.85, 1.1, 9.44], [-9.42, 2.64, 9.44], [-7.85, 4.18, 9.44], [-9.42, 5.72, 9.44], [-9.42, 2.7, 11.64], [-7.85, 4.24, 11.64], [-9.42, 5.78, 11.64], [-7.85, 1.16, 11.64], [-7.85, 4.3, 13.84], [-9.42, 5.84, 13.84], [-7.85, 1.23, 13.84], [-9.42, 2.76, 13.84], [-9.42, 5.91, 16.03], [-7.85, 1.29, 16.03], [-9.42, 2.83, 16.03], [-7.85, 4.37, 16.03], [-7.85, 1.35, 18.23], [-9.42, 2.89, 18.23], [-7.85, 4.43, 18.23], [-9.42, 5.97, 18.23], [-9.42, 2.95, 20.43], [-7.85, 4.49, 20.43], [-9.42, 6.03, 20.43], [-7.85, 1.41, 20.43], [-7.85, 4.56, 22.63], [-9.42, 6.1, 22.63], [-7.85, 1.48, 22.63], [-9.42, 3.02, 22.63], [-9.42, -0.0, 24.83], [-7.85, 1.54, 24.83], [-9.42, 3.08, 24.83], [-7.85, 4.62, 24.83], [-6.28, 5.66, 7.24], [-4.71, 1.04, 7.24], [-6.28, 2.58, 7.24], [-4.71, 4.12, 7.24], [-4.71, 1.1, 9.44], [-6.28, 2.64, 9.44], [-4.71, 4.18, 9.44], [-6.28, 5.72, 9.44], [-6.28, 2.7, 11.64], [-4.71, 4.24, 11.64], [-6.28, 5.78, 11.64], [-4.71, 1.16, 11.64], [-4.71, 4.3, 13.84], [-6.28, 5.84, 13.84], [-4.71, 1.23, 13.84], [-6.28, 2.76, 13.84], [-6.28, 5.91, 16.03], [-4.71, 1.29, 16.03], [-6.28, 2.83, 16.03], [-4.71, 4.37, 16.03], [-4.71, 1.35, 18.23], [-6.28, 2.89, 18.23], [-4.71, 4.43, 18.23], [-6.28, 5.97, 18.23], [-6.28, 2.95, 20.43], [-4.71, 4.49, 20.43], [-6.28, 6.03, 20.43], [-4.71, 1.41, 20.43], [-4.71, 4.56, 22.63], [-6.28, 6.1, 22.63], [-4.71, 1.48, 22.63], [-6.28, 3.02, 22.63], [-6.28, -0.0, 24.83], [-4.71, 1.54, 24.83], [-6.28, 3.08, 24.83], [-4.71, 4.62, 24.83], [-3.14, 5.66, 7.24], [-1.57, 1.04, 7.24], [-3.14, 2.58, 7.24], [-1.57, 4.12, 7.24], [-1.57, 1.1, 9.44], [-3.14, 2.64, 9.44], [-1.57, 4.18, 9.44], [-3.14, 5.72, 9.44], [-3.14, 2.7, 11.64], [-1.57, 4.24, 11.64], [-3.14, 5.78, 11.64], [-1.57, 1.16, 11.64], [-1.57, 4.3, 13.84], [-3.14, 5.84, 13.84], [-1.57, 1.23, 13.84], [-3.14, 2.76, 13.84], [-3.14, 5.91, 16.03], [-1.57, 1.29, 16.03], [-3.14, 2.83, 16.03], [-1.57, 4.37, 16.03], [-1.57, 1.35, 18.23], [-3.14, 2.89, 18.23], [-1.57, 4.43, 18.23], [-3.14, 5.97, 18.23], [-3.14, 2.95, 20.43], [-1.57, 4.49, 20.43], [-3.14, 6.03, 20.43], [-1.57, 1.41, 20.43], [-1.57, 4.56, 22.63], [-3.14, 6.1, 22.63], [-1.57, 1.48, 22.63], [-3.14, 3.02, 22.63], [-3.14, -0.0, 24.83], [-1.57, 1.54, 24.83], [-3.14, 3.08, 24.83], [-1.57, 4.62, 24.83], [-12.56, 5.66, 7.24], [-10.99, 1.04, 7.24], [-12.56, 2.58, 7.24], [-10.99, 4.12, 7.24], [-10.99, 1.1, 9.44], [-12.56, 2.64, 9.44], [-10.99, 4.18, 9.44], [-12.56, 5.72, 9.44], [-12.56, 2.7, 11.64], [-10.99, 4.24, 11.64], [-12.56, 5.78, 11.64], [-10.99, 1.16, 11.64], [-10.99, 4.3, 13.84], [-12.56, 5.84, 13.84], [-10.99, 1.23, 13.84], [-12.56, 2.76, 13.84], [-12.56, 5.91, 16.03], [-10.99, 1.29, 16.03], [-12.56, 2.83, 16.03], [-10.99, 4.37, 16.03], [-10.99, 1.35, 18.23], [-12.56, 2.89, 18.23], [-10.99, 4.43, 18.23], [-12.56, 5.97, 18.23], [-12.56, 2.95, 20.43], [-10.99, 4.49, 20.43], [-12.56, 6.03, 20.43], [-10.99, 1.41, 20.43], [-10.99, 4.56, 22.63], [-12.56, 6.1, 22.63], [-10.99, 1.48, 22.63], [-12.56, 3.02, 22.63], [0.0, 0.0, 24.83], [-10.99, 1.54, 24.83], [0.0, 3.08, 24.83], [-10.99, 4.62, 24.83], [-9.89, 4.57, 49.62], [-7.79, 3.46, 50.36], [-7.79, 1.9, 48.19], [-9.88, 0.27, 48.03], [-9.88, 4.95, 46.01], [-7.79, 3.53, 46.07], [-7.79, 1.88, 44.01], [-9.88, 0.24, 44.01], [-9.88, 4.96, 41.98], [-7.79, 3.57, 41.98], [-7.79, 1.88, 39.95], [-9.88, 0.24, 39.95], [-9.88, 4.96, 37.92], [-7.79, 3.57, 37.92], [-7.79, 1.88, 35.89], [-9.88, 0.24, 35.89], [-9.88, 4.96, 33.86], [-7.79, 3.57, 33.86], [-7.79, 1.88, 31.85], [-9.88, 0.24, 31.84], [-9.86, 4.98, 29.79], [-7.79, 3.59, 29.78], [-7.79, 1.55, 28.17], [-9.88, 0.12, 27.7], [-1.51, 4.57, 49.62], [-11.98, 3.46, 50.36], [-11.98, 1.9, 48.19], [-1.51, 0.27, 48.03], [-1.5, 4.95, 46.01], [-11.97, 3.53, 46.07], [-11.98, 1.88, 44.01], [-1.51, 0.24, 44.01], [-1.51, 4.96, 41.98], [-11.98, 3.57, 41.98], [-11.98, 1.88, 39.95], [-1.51, 0.24, 39.95], [-1.51, 4.96, 37.92], [-11.98, 3.57, 37.92], [-11.98, 1.88, 35.89], [-1.51, 0.24, 35.89], [-1.51, 4.96, 33.86], [-11.98, 3.57, 33.86], [-11.97, 1.88, 31.85], [-1.5, 0.24, 31.84], [-1.5, 5.01, 29.78], [-11.97, 3.62, 29.78], [-11.97, 1.54, 28.24], [-1.5, 0.13, 27.66], [-5.7, 4.57, 49.62], [-3.6, 3.46, 50.36], [-3.6, 1.9, 48.19], [-5.7, 0.27, 48.03], [-5.69, 4.95, 46.01], [-3.6, 3.53, 46.07], [-3.6, 1.88, 44.01], [-5.7, 0.24, 44.01], [-5.69, 4.96, 41.98], [-3.6, 3.57, 41.98], [-3.6, 1.88, 39.95], [-5.7, 0.24, 39.95], [-5.69, 4.96, 37.92], [-3.6, 3.57, 37.92], [-3.6, 1.88, 35.89], [-5.7, 0.24, 35.89], [-5.69, 4.96, 33.86], [-3.6, 3.57, 33.86], [-3.6, 1.89, 31.85], [-5.69, 0.24, 31.84], [-5.71, 4.99, 29.79], [-3.6, 3.61, 29.78], [-3.61, 1.53, 28.24], [-5.71, 0.12, 27.69]], "relaxed_positions_A": [[-9.42, 5.66, 7.24], [-7.85, 1.04, 7.24], [-9.42, 2.58, 7.24], [-7.85, 4.12, 7.24], [-7.85, 1.1, 9.44], [-9.42, 2.64, 9.44], [-7.85, 4.18, 9.44], [-9.42, 5.72, 9.44], [-9.42, 2.7, 11.64], [-7.85, 4.24, 11.64], [-9.42, 5.78, 11.64], [-7.85, 1.16, 11.64], [-7.85, 4.3, 13.84], [-9.42, 5.84, 13.84], [-7.85, 1.23, 13.84], [-9.42, 2.76, 13.84], [-9.42, 5.91, 16.03], [-7.85, 1.29, 16.03], [-9.42, 2.83, 16.03], [-7.85, 4.37, 16.03], [-7.85, 1.35, 18.23], [-9.42, 2.89, 18.23], [-7.85, 4.43, 18.23], [-9.42, 5.97, 18.23], [-9.42, 2.96, 20.46], [-7.85, 4.5, 20.46], [-9.43, 6.03, 20.45], [-7.85, 1.42, 20.45], [-7.85, 4.59, 22.7], [-9.4, 6.15, 22.73], [-7.85, 1.47, 22.62], [-9.38, 3.0, 22.69], [-9.5, -0.04, 24.95], [-7.83, 1.8, 25.34], [-9.44, 3.16, 24.87], [-7.85, 4.71, 24.82], [-6.28, 5.66, 7.24], [-4.71, 1.04, 7.24], [-6.28, 2.58, 7.24], [-4.71, 4.12, 7.24], [-4.71, 1.1, 9.44], [-6.28, 2.64, 9.44], [-4.71, 4.18, 9.44], [-6.28, 5.72, 9.44], [-6.28, 2.7, 11.64], [-4.71, 4.24, 11.64], [-6.28, 5.78, 11.64], [-4.71, 1.16, 11.64], [-4.71, 4.3, 13.84], [-6.28, 5.84, 13.84], [-4.71, 1.23, 13.84], [-6.28, 2.76, 13.84], [-6.28, 5.91, 16.03], [-4.71, 1.29, 16.03], [-6.28, 2.83, 16.03], [-4.71, 4.37, 16.03], [-4.71, 1.35, 18.23], [-6.28, 2.89, 18.23], [-4.71, 4.43, 18.23], [-6.28, 5.97, 18.23], [-6.29, 2.96, 20.46], [-4.74, 4.5, 20.44], [-6.28, 6.03, 20.45], [-4.73, 1.41, 20.44], [-4.71, 4.57, 22.64], [-6.31, 6.15, 22.72], [-4.71, 1.47, 22.67], [-6.32, 3.0, 22.68], [-6.21, -0.03, 24.95], [-4.65, 1.55, 24.82], [-6.25, 3.16, 24.86], [-4.67, 4.57, 24.76], [-3.14, 5.66, 7.24], [-1.57, 1.04, 7.24], [-3.14, 2.58, 7.24], [-1.57, 4.12, 7.24], [-1.57, 1.1, 9.44], [-3.14, 2.64, 9.44], [-1.57, 4.18, 9.44], [-3.14, 5.72, 9.44], [-3.14, 2.7, 11.64], [-1.57, 4.24, 11.64], [-3.14, 5.78, 11.64], [-1.57, 1.16, 11.64], [-1.57, 4.3, 13.84], [-3.14, 5.84, 13.84], [-1.57, 1.23, 13.84], [-3.14, 2.76, 13.84], [-3.14, 5.91, 16.03], [-1.57, 1.29, 16.03], [-3.14, 2.83, 16.03], [-1.57, 4.37, 16.03], [-1.57, 1.35, 18.23], [-3.14, 2.89, 18.23], [-1.57, 4.43, 18.23], [-3.14, 5.97, 18.23], [-3.15, 2.95, 20.43], [-1.57, 4.49, 20.42], [-3.15, 6.03, 20.44], [-1.57, 1.41, 20.42], [-1.57, 4.57, 22.61], [-3.15, 6.09, 22.62], [-1.57, 1.47, 22.6], [-3.16, 3.01, 22.59], [-3.1, -0.02, 24.87], [-1.57, 1.55, 24.71], [-3.12, 3.08, 24.76], [-1.57, 4.55, 24.71], [-12.56, 5.66, 7.24], [-10.99, 1.04, 7.24], [-12.56, 2.58, 7.24], [-10.99, 4.12, 7.24], [-10.99, 1.1, 9.44], [-12.56, 2.64, 9.44], [-10.99, 4.18, 9.44], [-12.56, 5.72, 9.44], [-12.56, 2.7, 11.64], [-10.99, 4.24, 11.64], [-12.56, 5.78, 11.64], [-10.99, 1.16, 11.64], [-10.99, 4.3, 13.84], [-12.56, 5.84, 13.84], [-10.99, 1.23, 13.84], [-12.56, 2.76, 13.84], [-12.56, 5.91, 16.03], [-10.99, 1.29, 16.03], [-12.56, 2.83, 16.03], [-10.99, 4.37, 16.03], [-10.99, 1.35, 18.23], [-12.56, 2.89, 18.23], [-10.99, 4.43, 18.23], [-12.56, 5.97, 18.23], [-12.56, 2.95, 20.44], [-10.97, 4.5, 20.45], [-12.56, 6.03, 20.44], [-10.97, 1.41, 20.44], [-10.99, 4.57, 22.65], [-12.55, 6.09, 22.62], [-10.99, 1.47, 22.68], [-12.54, 3.01, 22.59], [-0.05, -0.02, 24.88], [-11.05, 1.55, 24.85], [-0.02, 3.08, 24.77], [-11.04, 4.57, 24.77], [-9.89, 4.53, 49.42], [-7.79, 3.42, 50.16], [-7.79, 1.86, 47.99], [-9.88, 0.23, 47.83], [-9.88, 4.91, 45.81], [-7.78, 3.49, 45.87], [-7.79, 1.84, 43.81], [-9.88, 0.2, 43.81], [-9.88, 4.92, 41.78], [-7.79, 3.53, 41.78], [-7.79, 1.84, 39.75], [-9.88, 0.2, 39.75], [-9.88, 4.92, 37.72], [-7.79, 3.53, 37.72], [-7.79, 1.84, 35.69], [-9.88, 0.2, 35.69], [-9.88, 4.92, 33.66], [-7.79, 3.53, 33.66], [-7.79, 1.86, 31.59], [-9.87, 0.21, 31.67], [-9.83, 4.93, 29.65], [-7.79, 3.49, 29.49], [-7.8, 1.62, 27.57], [-9.89, 0.06, 27.6], [-1.51, 4.53, 49.42], [-11.98, 3.42, 50.16], [-11.97, 1.86, 47.99], [-1.51, 0.23, 47.83], [-1.5, 4.91, 45.81], [-11.97, 3.49, 45.87], [-11.98, 1.84, 43.81], [-1.51, 0.2, 43.81], [-1.5, 4.92, 41.78], [-11.98, 3.53, 41.78], [-11.98, 1.84, 39.75], [-1.51, 0.2, 39.75], [-1.5, 4.92, 37.72], [-11.98, 3.53, 37.72], [-11.98, 1.84, 35.69], [-1.51, 0.2, 35.69], [-1.5, 4.92, 33.66], [-11.98, 3.53, 33.66], [-11.97, 1.85, 31.62], [-1.5, 0.22, 31.66], [-1.5, 4.98, 29.6], [-11.96, 3.59, 29.58], [-11.95, 1.58, 27.91], [-1.5, 0.11, 27.49], [-5.7, 4.53, 49.42], [-3.6, 3.42, 50.16], [-3.6, 1.86, 47.99], [-5.69, 0.23, 47.83], [-5.69, 4.91, 45.81], [-3.6, 3.49, 45.87], [-3.6, 1.84, 43.81], [-5.69, 0.2, 43.81], [-5.69, 4.92, 41.78], [-3.6, 3.53, 41.78], [-3.6, 1.84, 39.75], [-5.69, 0.2, 39.75], [-5.69, 4.92, 37.72], [-3.6, 3.53, 37.72], [-3.6, 1.84, 35.69], [-5.69, 0.2, 35.69], [-5.69, 4.92, 33.66], [-3.6, 3.53, 33.66], [-3.6, 1.85, 31.62], [-5.7, 0.21, 31.66], [-5.75, 4.94, 29.64], [-3.61, 3.59, 29.58], [-3.63, 1.58, 27.92], [-5.7, 0.07, 27.59]], "largest_force_eV_per_A": 0.054}, "run_times": ["structure search with the learned potential PET-MAD and D3 (216 atoms): 334 s on 16 vCPUs (AMD EPYC).", "r²SCAN+rVV10 potentials and edges of a bulk crystal in our DFT code, 2 runs (4 atoms): 5 to 6 s each on 16 vCPUs (AMD EPYC).", "HSE06 band edges of a bulk crystal in our DFT code, 2 runs (4 atoms): 7 to 9 s each on 16 vCPUs (AMD EPYC).", "r²SCAN+rVV10 relaxation of a slab in our DFT code, 3 runs (216 atoms): 930 to 3,808 s each on 60 vCPUs (Intel Xeon).", "r²SCAN+rVV10 single point of a slab in our DFT code, 2 runs (216 atoms): 551 to 590 s each on 60 vCPUs (Intel Xeon).", "r²SCAN+rVV10 relaxation of a slab in our DFT code, 3 runs (72 to 144 atoms): 138 to 162 s each on 16 vCPUs (AMD EPYC, Intel Xeon).", "r²SCAN+rVV10 single point of a slab in our DFT code, 3 runs (72 to 144 atoms): 68 to 152 s each on 16 vCPUs (AMD EPYC, Intel Xeon)."]}